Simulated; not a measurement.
{"formula": "Y2TiMoO8", "space_group": "I-4", "property": "Bader charges", "method": {"name": "r²SCAN, with Bader's analysis of the density", "program": "our DFT code", "known_error": "In our tests on over 100 crystals, our DFT code's and VASP's mean charges of an element differed by 0.01 e in the median, and by about 0.3 e at most, in perchlorates, where our DFT code's match a calculation with all the electrons."}, "notes": ["Sites are numbered by element in the order of the structure's list, and are given only where an element's atoms differ by 0.05 e or more.", "A Bader charge is not an oxidation state: in a salt it's usually smaller, and in an alloy it also counts how the atoms share the space.", "Our own script averages the atoms' charges, and gives any maximum of the density on a bond between two like atoms of a non-metal or metalloid to those atoms.", "The remaining notes are on the crystal's structure and ground state.", "The gap in r²SCAN is typically 20 to 30% too narrow, by our tests."], "values": {"mean_charges_e": {"Y": 2.31, "Ti": 2.27, "Mo": 2.81, "O": -1.21}, "charges_of_unlike_sites_e": {"O1": -1.12, "O2": -1.3}, "mean_basin_volumes_Å3": {"Y": 11.9, "Ti": 7.6, "Mo": 9.3, "O": 13.1}}, "structure": {"cell": {"a": 5.138, "c": 11.02}, "sites": [["Y", "2a", 0, 0, 0], ["Y", "2c", 0, 0.5, 0.25], ["Ti", "2b", 0, 0, 0.5], ["Mo", "2d", 0, 0.5, 0.75], ["O", "8g", 0.1613, 0.2517, 0.834], ["O", "8g", 0.1695, 0.7467, 0.4114]], "relaxed_in": "r²SCAN", "starting_structure": "a guess, made by putting other elements into another crystal's structure, and relaxing or resizing it with learned potentials"}, "ground_state": {"method": "r²SCAN", "program": "our DFT code", "energy_above_hull_meV_per_atom": 0, "magnetic_order": "none"}, "run_times": {"this_property": ["Our DFT code, r²SCAN single point with Bader charges (12 atoms, 256 k-points): 20 s on 4 vCPUs (AMD EPYC)."]}}